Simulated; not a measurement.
{"reaction": "Si(CH3)3(OCH3) + SiH3NHSiH3 → Si(CH3)3(N(SiH3)2) + CH3OH", "site": "SiH3NHSiH3 stands for an imide bridge. The surface is silicon nitride.", "what": "Exchange. It breaks Si–O and H–N, and makes Si–N and H–O.", "about": "In area-selective deposition, unwanted growth often starts at a few sites or flaws of the surface that should stay bare. This is one first reaction at such a site, of a precursor, a fragment of one, an inhibitor, a co-reactant or a by-product. The second reactant is a small molecule that stands for one site of a surface, and its other groups only cap the bonds that would go on into the solid. It's free in the gas, so it lacks the solid's stiffness, crowding and neighbouring sites, and a cap that bends round and binds can set a value or a trend. Each molecule is taken as a monomer, though some dimerise, as many of Al's do. The entropies and rates are those of two free molecules, so they don't give a chance of sticking to a surface. The reaction was listed by rule, so the same pair may react faster in another way, and its molecules may never have been made. A complex may be held by a cap, and needn't be the lowest. Formulas show which atoms were joined at the start, and no multiple bonds.", "method": {"program": "PySCF 2.15.1, in Gaussian basis sets with density fitting. Elements beyond Kr have scalar-relativistic core potentials, and lighter ones no relativity.", "search": "The learned potential OrbMol-v2 searched each molecule's shapes, conformers and spins. It sought the path from random guesses with the bonds half made, and by drawing the free molecules together, and followed each saddle down on both sides. Isomers of one complex are taken to interconvert freely.", "structures": "The lowest few forms of each molecule and the lowest path's saddles were relaxed in ωB97X-D3(BJ), in def2-TZVP with def2-SVP on C and H. So were that path's intermediates, and the reactants' complex and the deepest one where the potential binds them by over 34 kJ/mol, in one whole spin. That functional also gave the harmonic vibrations (by finite differences), the dipoles, the Mayer bond orders and the Hirshfeld charges, whose free atoms are spherical, spin-restricted Hartree–Fock ones.", "energies": "Single points on those structures in def2-TZVPD, with no counterpoise correction. ωB97M-V is the main method, and each molecule has the spin that is lowest in it. Open shells are unrestricted, and so is a singlet saddle, pair's complex or molecule with a partly filled d shell, where ωB97X-D3(BJ) finds that lower. Those states were tested for stability only in that functional, from which the others start. The d⁰ molecules of Cr, Ru and Os were tested too, unless a doubt says otherwise, but are taken as open shells only where all four functionals prefer that by 8 kJ/mol or more, since exact exchange favours it. Other singlet molecules are restricted and untested. r²SCAN has no exact exchange, and usually puts barriers too low. Spin–orbit coupling is left out, but for the levels of free O, OH and halogen atoms, which are from separate first-order PBE0 runs in our DFT code.", "CCSD(T)": "On restricted Hartree–Fock orbitals with a frozen core, in def2-TZVPP, plus MP2's change on going to def2-QZVPP. It isn't extrapolated to a complete basis. Transition metals' outer s and p shells, and the d shells of Ga to Br and In to I, are correlated in these valence bases with no counterpoise correction, which overbinds their saddles and complexes (by up to 26 kJ/mol, or 39%, in a few tests in MP2).", "thermal_terms": "Ideal gases at 1 bar, of rigid rotors with unscaled harmonic vibrations, each in one conformer. The entropy of modes under about 100 cm⁻¹ is damped by Grimme's formula. All the methods share these terms.", "rates": "Transition-state theory from the free reactants over each saddle, with Eckart's tunnelling. That is in series with their meeting, as hard spheres 5 Å across, and with the products' parting, by detailed balance with such a meeting (or for a single product, with its falling apart at kT/h). They're forward rates, in the limit of high pressure, with any complex in a steady state. An error of 10 kJ/mol changes one eightfold at 300 °C. The shared entropies' error can be tenfold too, and isn't in the spread."}, "known_errors": ["Against measurements on small molecules, ωB97M-V missed three of our five marks. Its reaction enthalpies are off by 7 kJ/mol on average (8%) in 27 cases with no transition metal, which passed, and by 20 (24%) in 14 with one, which missed. Its 16 rates of abstraction are off threefold on average, which passed. Its 12 other rates are off twentyfold, and their changes between like cases by 106%, which missed. The worst are its only two of transition metals: Ti(NMe2)4 with NH3 is ten million times too slow, for no known reason, and Fe(CO)4 with H2, which changes spin, 20,000 times too fast. Its 20 activation energies are off by 7 kJ/mol (42%), which missed. In that order CCSD(T), which lacks that Ti case, is off by 6%, 16%, elevenfold, eightfold and 21%. Four more cases have no calculated rate. Nearly all the rates are of silanes and germanes, and none is of Mo, W, Ru, Rh or Ir, nor of an exchange between centres, a silylation, an addition to an oxo or a transfer of O.", "In 47 random cases with a rate, most of them small, a separate search from other random starts gave one over ten times higher in 1 (2%), by 300,000 times, and over ten times lower in 2.", "DFT refines only the potential's lowest saddle for a stage, unless that fails. ", "No site's model was checked against a measurement on a surface. So a small difference between two sites may be chance."], "molecules": {"Si(CH3)3(OCH3)": {"spin": "singlet", "reacting_bonds": ["Si–O 1.66 Å, order 1.12"], "charges_e": ["Si +0.43"], "dipole_D": 1.14, "symmetry_number": 1}, "SiH3NHSiH3": {"spin": "singlet", "reacting_bonds": ["H–N 1.01 Å, order 0.91"], "dipole_D": 0.92, "symmetry_number": 2}, "Si(CH3)3(N(SiH3)2)": {"spin": "singlet", "reacting_bonds": ["Si–N 1.75 Å, order 0.99"], "charges_e": ["Si +0.43"], "dipole_D": 1.26, "symmetry_number": 1}, "CH3OH": {"spin": "singlet", "reacting_bonds": ["H–O 0.96 Å, order 0.98"], "dipole_D": 1.78, "symmetry_number": 1}}, "reaction_enthalpy_at_298_K_kJ_mol": {"ωB97M-V": 31.4, "PW6B95-D3(BJ)": 29.2, "PBE0-D3(BJ)": 26.1, "r²SCAN-D4": 33.7, "CCSD(T)": 31.5, "range": "7.6 kJ/mol, 25% of their mean size", "signs": "agree"}, "of_which_zero_point_kJ_mol": 2.1, "reaction_entropy_at_298_K_J_mol_K": -20.6, "ωB97M-V_reaction_free_energy_at_1_bar_kJ_mol": {"100 °C": 38.8, "200 °C": 40.2, "300 °C": 41.6, "400 °C": 42.8}, "paths": [{"whole_spin": "singlet", "tries": 128, "path": "The lowest found. A lower one may exist.", "stages": [{"saddle_between": "the reactants' complex and the products' complex, by descents on the potential, whose saddle is like this one", "imaginary_mode_cm-1": "764i", "enthalpy_over_the_free_reactants_at_298_K_kJ_mol": {"ωB97M-V": 154.9, "PW6B95-D3(BJ)": 153.4, "PBE0-D3(BJ)": 145.1, "r²SCAN-D4": 149.1, "range": "9.8 kJ/mol, 7% of their mean size", "signs": "agree"}, "of_which_zero_point_kJ_mol": -1.7, "entropy_at_298_K_J_mol_K": -203.7, "parting": ["Si–O 2.02 Å, order 0.56", "H–N 1.18 Å, order 0.54"], "forming": ["Si–N 1.95 Å, order 0.68", "H–O 1.31 Å, order 0.35"], "charge_on_the_first_reactants_atoms_e": -0.12, "structure_Å": "C 0.00 0.00 0.00; H -0.86 0.69 0.12; H 0.93 0.60 0.07; H -0.04 -0.42 -1.02; O 0.00 -1.03 0.95; Si 0.34 -0.96 2.94; C -0.36 0.78 2.98; H -0.33 1.20 4.00; H 0.21 1.45 2.32; H -1.40 0.80 2.64; C 2.16 -1.23 2.58; H 2.50 -0.60 1.74; H 2.35 -2.27 2.29; H 2.78 -1.01 3.46; C 0.30 -1.37 4.81; H 0.65 -2.39 5.05; H -0.70 -1.25 5.27; H 0.97 -0.67 5.34; Si -0.09 -4.01 2.35; H 0.80 -4.28 3.51; H 0.69 -4.05 1.09; H -1.16 -5.03 2.33; N -0.86 -2.43 2.50; H -0.82 -1.91 1.45; Si -2.41 -2.45 3.33; H -2.81 -1.07 3.66; H -2.31 -3.27 4.56; H -3.42 -3.06 2.42"}]}], "rates": {"°C": [100, 200, 300, 400], "log10_rate_constant_cm3_per_molecule_and_s": {"ωB97M-V": [-38.5, -33.7, -30.6, -28.3], "PW6B95-D3(BJ)": [-38.3, -33.6, -30.5, -28.2], "PBE0-D3(BJ)": [-37.1, -32.7, -29.7, -27.6], "r²SCAN-D4": [-37.7, -33.1, -30.1, -27.9], "range": [1.4, 1.0, 0.9, 0.7]}, "ωB97M-V_log10_chance_per_collision": [-29.0, -24.3, -21.2, -19.0], "ωB97M-V_limited_at_300_°C_by": "a saddle", "ωB97M-V_tunnelling_factor_at_the_highest_saddle": [1.5, 1.3, 1.2, 1.1]}, "run_times": ["search over shapes, conformers and spins, with the learned potential OrbMol-v2, 4 runs (6 to 22 atoms): 12 to 51 s each on 4 vCPUs (AMD EPYC, Intel Xeon).", "ωB97X-D3(BJ) relaxations and vibrations, and single points in four functionals, in PySCF, 2 runs (18 to 22 atoms): 464 to 1,253 s each on 8 vCPUs (AMD EPYC).", "ωB97X-D3(BJ) relaxations and vibrations, and single points in four functionals, in PySCF, 2 runs (6 to 10 atoms): 31 to 154 s each on 4 vCPUs (AMD EPYC, Intel Xeon).", "search for a reaction's path, with the learned potential OrbMol-v2, 2 runs (28 atoms): 947 to 1,203 s each on 16 vCPUs (AMD EPYC).", "ωB97X-D3(BJ) saddle search and vibrations, and single points in four functionals, in PySCF (28 atoms): 1,857 s on 16 vCPUs (Intel Xeon).", "CCSD(T) in a triple-zeta basis, and MP2 in that and a quadruple-zeta one, in PySCF (18 atoms): 2,697 s on 16 vCPUs (AMD EPYC).", "CCSD(T) in a triple-zeta basis, and MP2 in that and a quadruple-zeta one, in PySCF (10 atoms): 98 s on 8 vCPUs (AMD EPYC).", "CCSD(T) in a triple-zeta basis, and MP2 in that and a quadruple-zeta one, in PySCF (22 atoms): 2,456 s on 32 vCPUs (AMD EPYC).", "CCSD(T) in a triple-zeta basis, and MP2 in that and a quadruple-zeta one, in PySCF (6 atoms): 21 s on 4 vCPUs (AMD EPYC)."]}